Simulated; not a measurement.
{"subject": "Segregation of Au to the Σ7 (321)[-111] symmetric tilt boundary of Mo (bcc)", "series": ["Guests at the Σ7 (321)[-111] symmetric tilt boundary of Mo (bcc), in which the guest changes", "Au at the grain boundaries of Mo (bcc), in which the boundary changes", "Au at the Σ7 (321)[-111] symmetric tilt boundary of bcc metals, in which the host changes"], "method": "Plane-wave PAW r²SCAN, at a cutoff of 450 eV, with no spin–orbit coupling, zero-point energy or entropy. The periodic cell has 150 sites and one guest for every 0.93 nm² of the boundary, 9.3 Å from its images. Its size is fixed, and its second boundary, whose atoms are held, is 12.9 Å away. The learned potential PET-MAD proposed forms at the boundary from 24 starts. r²SCAN relaxed 6 of those forms, mostly the likeliest to be lowest. The perfect crystal, in a cell of 128 sites, was searched likewise. The starts had the guest both on sites and in holes, and an atom that it replaces goes to the perfect crystal. A guest beside a vacancy wasn't tried, and a large one may lie lower there. Relaxations ran to 0.015 eV/Å, looser than the program's default, on 4 k-points with a Gaussian smearing of 0.25 eV. Each energy is a single point on 26 k-points, at a smearing of 0.15 eV, with a search for lower electronic states, extrapolated to no smearing. In those the program solves a few k-points and interpolates to the rest, which isn't its default, and the search's trials take a coarser mesh. The other cells' meshes are about as dense. The other methods are such single points on r²SCAN's lowest structures, scaled to their own volume of Mo: PBEsol (330 eV, lengths × 0.9932) and RPBE (330 eV, lengths × 1.008). Neighbours are an element's atoms up to 1.25 times as far as its nearest. A segregation energy is a form's energy less that of the guest's lowest form in the perfect crystal, so a negative one means that the boundary binds it. Whether the guest would dissolve or precipitate isn't tested.", "known_errors": "In our tests on 14 cases in metals, twice the area moved the lowest segregation energy by 0.04 eV on average (6% of the mean size, and at most 0.20 eV), and the change in the work of separation by 0.05 eV on average (5% of the mean size, and at most 0.39 eV). Harder searches on other potentials found a form over 0.05 eV lower, in the bulk or at the boundary, in none of 40 random cases, and on the faces in 1 of 40.", "lab_check": "This sort missed its lab check, of segregation energies in metals. Differences between guests' enthalpies in one metal were off by 0.43 eV, or 139% of their measured size. The median of three of our higher-energy boundaries stood for a polycrystal. Ours is the lowest site's energy at 0 K, while a measurement is made hot, and averages over many sites.", "clean_boundary": {"method": "r²SCAN", "crystal": "bcc", "sigma": 7, "disorientation_deg": 38.21, "energy_J_m2": 1.988, "excess_volume_A": 0.24, "work_of_separation_J_m2": 4.53, "roomiest_hole_radius_A": 2.08, "roomiest_hole_radius_in_the_bulk_A": 1.76, "repeat_in_coincidence_cells": 1, "found_by": "A search of 2,444 trials on interatomic potentials, ranked by the learned PET-MAD, varied the grains' slide, the boundary's number of atoms and its repeat, at the crystal's composition. r²SCAN relaxed the lowest candidates, and this is the lowest of those that ended soundly, or the simplest that ties with it."}, "in_the_perfect_crystal": [{"form": "in place of Mo", "r²SCAN": {"site_without_the_guest": {"neighbours": "14 Mo at a mean 2.91 Å", "Voronoi_volume_A3": 15.6}, "guest_to_neighbours_A": {"Mo": [2.8, 2.8, 2.8, 2.8, 2.8, 2.8, 2.8, 2.8, 3.11, 3.11, 3.11, 3.11, 3.11, 3.11]}, "guest_Voronoi_volume_A3": 16.3, "largest_move_of_the_host_A": 0.07, "guest_Bader_charge_e": -1.15}}], "at_the_boundary": [{"form": "in place of Mo, 0.5 Å from the plane (the tightest site)", "such_places_per_nm2": 5.38, "r²SCAN": {"site_without_the_guest": {"neighbours": "11 Mo at a mean 2.80 Å", "Voronoi_volume_A3": 15.5}, "guest_to_neighbours_A": {"Mo": [2.6, 2.63, 2.73, 2.77, 2.78, 2.81, 2.84, 2.88, 2.96, 3.01, 3.05, 3.16]}, "guest_Voronoi_volume_A3": 16.1, "largest_move_of_the_host_A": 0.16, "guest_Bader_charge_e": -1.26, "segregation_energy_eV": -1.05}}, {"form": "in place of Mo, 0.8 Å from the plane", "such_places_per_nm2": 5.38, "r²SCAN": {"site_without_the_guest": {"neighbours": "13 Mo at a mean 2.92 Å", "Voronoi_volume_A3": 16.4}, "guest_to_neighbours_A": {"Mo": [2.72, 2.77, 2.81, 2.82, 2.87, 2.87, 2.88, 2.92, 3.06, 3.07, 3.1, 3.14, 3.4]}, "guest_Voronoi_volume_A3": 17.3, "largest_move_of_the_host_A": 0.14, "guest_Bader_charge_e": -1.14, "segregation_energy_eV": -0.96}}, {"form": "in place of Mo, 0.9 Å from the plane (the roomiest site)", "such_places_per_nm2": 5.38, "r²SCAN": {"site_without_the_guest": {"neighbours": "12 Mo at a mean 2.96 Å", "Voronoi_volume_A3": 18.0}, "guest_off_that_site_A": 0.32, "guest_to_neighbours_A": {"Mo": [2.74, 2.77, 2.84, 2.87, 2.9, 3.05, 3.07, 3.14, 3.15, 3.17, 3.19]}, "guest_Voronoi_volume_A3": 19.1, "largest_move_of_the_host_A": 0.2, "guest_Bader_charge_e": -0.99, "segregation_energy_eV": -0.9}}, {"form": "in place of Mo, 1.8 Å from the plane", "such_places_per_nm2": 5.38, "r²SCAN": {"site_without_the_guest": {"neighbours": "11 Mo at a mean 2.80 Å", "Voronoi_volume_A3": 15.7}, "guest_to_neighbours_A": {"Mo": [2.63, 2.64, 2.74, 2.74, 2.76, 2.81, 2.83, 2.83, 2.94, 3.0, 3.02]}, "guest_Voronoi_volume_A3": 16.1, "largest_move_of_the_host_A": 0.14, "guest_Bader_charge_e": -1.22, "segregation_energy_eV": -0.76}}, {"form": "in place of Mo, 2.0 Å from the plane", "such_places_per_nm2": 5.38, "r²SCAN": {"site_without_the_guest": {"neighbours": "13 Mo at a mean 2.88 Å", "Voronoi_volume_A3": 15.7}, "guest_to_neighbours_A": {"Mo": [2.68, 2.74, 2.77, 2.81, 2.81, 2.86, 2.91, 2.94, 2.96, 2.96, 3.0, 3.23]}, "guest_Voronoi_volume_A3": 16.7, "largest_move_of_the_host_A": 0.57, "guest_Bader_charge_e": -1.13, "segregation_energy_eV": -0.75}}, {"form": "in place of Mo, 2.3 Å from the plane", "such_places_per_nm2": 5.38, "r²SCAN": {"site_without_the_guest": {"neighbours": "12 Mo at a mean 2.91 Å", "Voronoi_volume_A3": 17.1}, "guest_off_that_site_A": 0.41, "guest_to_neighbours_A": {"Mo": [2.7, 2.71, 2.75, 2.86, 2.87, 2.91, 2.92, 3.05, 3.08, 3.22, 3.32]}, "guest_Voronoi_volume_A3": 18.2, "largest_move_of_the_host_A": 0.14, "guest_Bader_charge_e": -1.03, "segregation_energy_eV": -0.58}}], "lowest_form": {"segregation_energy_eV": {"r²SCAN": -1.05, "PBEsol": -0.98, "RPBE": -0.94}, "agreement": "The methods agree on the sign. In r²SCAN, PBEsol and RPBE the boundary binds the guest. They span 0.11 eV, or 10% of the largest."}, "cohesion": {"method": "The cell is parted at the weakest cut that was found for the clean boundary (others may be as weak) by 13 Å of vacuum, with a dipole correction, and relaxed. The change in the work of separation is the guest's energy on the faces less that in its lowest form at the boundary (Rice and Wang's measure), so a positive one strengthens it and a negative one embrittles it. This is ideal brittle parting, with no plasticity, and it matters only as far as the guest gathers there. r²SCAN relaxed 4 of the potential's forms on the faces.", "lab_check": "This sort passed its lab check, of the sign of a guest's effect on cohesion in metals. Most of those measurements are loose, and the size of the change is unchecked.", "with_the_guest_in_its_lowest_form_on_or_just_under_either_face": {"form": "in place of Mo, 0.2 Å beyond the outermost plane of a face", "r²SCAN": {"site_without_the_guest": {"neighbours": "8 Mo at a mean 2.80 Å"}, "guest_to_neighbours_A": {"Mo": [2.76, 2.8, 2.83, 2.84, 2.91, 3.08, 3.09, 3.21]}, "largest_move_of_the_host_A": 0.15, "guest_Bader_charge_e": -0.93, "change_in_work_function_eV": 0.11, "segregation_energy_eV": -2.2}, "change_in_work_of_separation_eV_per_guest": {"r²SCAN": -1.15, "PBEsol": -1.11, "RPBE": -1.26}, "at_this_coverage": {"r²SCAN": {"J_m2": -0.2, "percent_of_the_clean_work": -4.4}}, "agreement": "The methods agree on the sign. In r²SCAN, PBEsol and RPBE it lowers the work of separation of the boundary. They span 0.15 eV, or 12% of the largest."}, "with_the_guest_left_where_that_cut_finds_it": "the same form"}, "structure": {"about": "The lowest form at the boundary, relaxed in r²SCAN, in Å, from the guest outwards. The boundary is normal to z.", "cell": [[7.276, 6.806, 0.0], [-6.367, 6.806, 0.0], [0.0, 0.0, 25.746]], "atoms": "Au 0.00 0.00 0.00; Mo -1.03 -0.11 -2.38; Mo -0.94 -0.49 2.41; Mo 0.98 2.06 1.49; Mo 1.06 -2.55 0.30; Mo 2.78 0.05 -0.02; Mo -2.81 0.04 -0.01; Mo 0.99 2.35 -1.25; Mo 1.72 -0.11 -2.31; Mo 1.80 -0.47 2.31; Mo -1.74 -2.42 0.40; Mo -1.77 1.98 1.48; Mo -1.77 2.29 -1.27; Mo -0.03 -2.54 -2.93; Mo 0.00 -2.86 3.10; Mo 0.02 1.49 4.00; Mo -0.04 1.89 -3.85; Mo 0.07 4.34 0.41; Mo -3.63 -0.49 2.36; Mo -3.70 -0.12 -2.34; Mo 3.67 2.03 1.49; Mo 3.71 -2.48 0.39; Mo 3.67 2.33 -1.30; Mo 2.71 -2.53 -2.86; Mo -2.76 -2.54 -2.90; Mo -0.91 -4.49 -1.32; Mo 0.88 -0.57 -4.71; Mo 0.93 -0.95 4.82; Mo 2.74 -2.87 3.07; Mo 1.84 -4.50 -1.29; Mo -2.73 -2.87 3.10; Mo -2.71 1.51 3.99; Mo 4.49 -0.11 -2.32; Mo 2.69 1.89 -3.85; Mo 2.75 1.49 3.99; Mo -0.89 -4.77 1.49; Mo -0.90 3.93 3.09; Mo -2.76 1.91 -3.86; Mo -4.47 -2.45 0.40; Mo -1.86 -0.58 -4.75; Mo 4.56 -0.49 2.34; Mo -4.52 2.01 1.50; Mo -0.93 4.27 -2.87; Mo -1.81 -0.95 4.86; Mo 1.82 3.94 3.11; Mo 1.80 4.27 -2.90; Mo 5.47 0.05 -0.01; Mo -5.51 0.07 -0.01; Mo 3.60 -0.57 -4.70; Mo 3.64 -0.94 4.81; Mo 0.88 -4.90 -3.87; Mo -0.95 -2.98 -5.51; Mo 1.78 -2.98 -5.50; Mo -1.85 -4.92 -3.86; Mo -0.94 1.40 -6.37; Mo -4.57 -0.57 -4.73; Mo -0.90 -3.36 5.65; Mo -0.90 1.00 6.50; Mo 0.91 3.44 5.64; Mo -4.53 -0.94 4.83; Mo 0.93 -5.30 4.00; Mo 0.87 3.82 -5.50; Mo 1.78 1.39 -6.37; Mo -6.35 -0.48 2.36; Mo 1.83 -3.36 5.64; Mo -6.41 -0.12 -2.34; Mo 1.83 0.99 6.50; Mo -1.82 3.44 5.64; Mo -1.80 -5.31 3.99; Mo -1.86 3.83 -5.50; Mo -3.68 -2.98 -5.50; Mo -0.03 -1.05 -7.23; Mo -3.67 1.40 -6.37; Mo -3.63 -3.37 5.65; Mo 0.01 -1.43 7.38; Mo -3.63 1.00 6.51; Mo 0.01 5.86 4.83; Mo 2.70 -1.05 -7.23; Mo -2.76 -1.05 -7.23; Mo -0.03 6.23 -4.72; Mo 4.51 1.40 -6.37; Mo -2.72 -1.43 7.38; Mo 2.74 -1.43 7.37; Mo 4.56 1.00 6.50; Mo -0.04 -5.41 -6.37; Mo 0.00 2.96 8.15; Mo -0.04 3.34 -8.04; Mo 0.01 -5.81 6.50; Mo 0.87 -3.47 -8.05; Mo -1.86 -3.47 -8.05; Mo 0.87 0.90 -8.88; Mo 0.91 -3.84 8.15; Mo 0.90 0.49 9.02; Mo 5.42 -1.05 -7.22; Mo 2.73 2.96 8.15; Mo -2.73 2.96 8.15; Mo 2.68 3.34 -8.05; Mo -1.86 0.90 -8.89; Mo -2.77 3.34 -8.05; Mo -5.49 -1.05 -7.23; Mo -0.90 5.37 7.37; Mo -1.82 -3.85 8.16; Mo -1.83 0.49 9.02; Mo -5.45 -1.43 7.38; Mo 3.59 0.90 -8.88; Mo 3.63 0.49 9.02; Mo -0.93 -1.54 -9.78; Mo -4.59 0.90 -8.88; Mo 1.80 -1.54 -9.78; Mo -4.56 0.49 9.02; Mo -0.92 -1.88 9.99; Mo 1.80 -1.89 9.99; Mo -3.66 -1.54 -9.78; Mo -0.95 -5.91 -8.88; Mo -3.65 -1.89 9.99; Mo -0.88 2.51 10.54; Mo 4.53 -1.54 -9.78; Mo -0.94 2.89 -10.52; Mo 1.85 2.51 10.54; Mo 6.36 0.49 9.02; Mo 1.79 2.88 -10.52; Mo 4.53 -1.88 9.99; Mo 0.89 5.27 -9.78; Mo 0.89 4.92 9.99; Mo -0.03 -3.92 -10.52; Mo -0.03 0.39 -11.38; Mo 0.03 -4.30 10.54; Mo -3.61 2.51 10.54; Mo -3.67 2.89 -10.52; Mo -2.76 -3.92 -10.52; Mo -0.05 0.09 11.58; Mo 2.70 0.39 -11.37; Mo -2.70 -4.30 10.54; Mo -2.76 0.39 -11.37; Mo 2.68 0.09 11.58; Mo -2.78 0.09 11.58; Mo 5.43 0.39 -11.37; Mo -5.49 0.39 -11.38; Mo 0.85 -1.94 -12.48; Mo -1.88 -1.94 -12.48; Mo 5.41 0.09 11.58; Mo -5.51 0.09 11.58; Mo 0.92 2.35 12.86; Mo 3.58 -1.94 -12.48; Mo -1.81 2.35 12.86; Mo -0.06 4.87 -12.48; Mo -4.61 -1.94 -12.48; Mo 3.64 2.35 12.86; Mo -0.90 -4.46 12.86; Mo 1.82 -4.46 12.86"}, "run_times": ["relaxations with the learned potential PET-MAD, which propose the guest's sites, 3 runs (128 to 150 atoms): 85 to 168 s each on 16 vCPUs (Intel Xeon).", "r²SCAN relaxation, 13 runs (128 to 150 atoms): 177 to 879 s each on 8 vCPUs (AMD EPYC, AMD EPYC 9755, Intel Xeon).", "r²SCAN single point, with a search for lower electronic states, in the DFT code, 10 runs (128 to 151 atoms): 340 to 3,447 s each on 16 vCPUs (AMD EPYC, Intel Xeon, Intel Xeon 6975P-C).", "PBEsol stresses of the perfect crystal, for its lattice, in the DFT code (1 atoms): 5 s on 16 vCPUs (AMD EPYC).", "PBEsol single point, with a search for lower electronic states, in the DFT code, 2 runs (128 to 150 atoms): 36 to 46 s each on one H100.", "PBEsol single point, with a search for lower electronic states, in the DFT code (128 atoms): 21 s on one H200.", "RPBE stresses of the perfect crystal, for its lattice, in the DFT code (1 atoms): 4 s on 16 vCPUs (AMD EPYC).", "RPBE single point, with a search for lower electronic states, in the DFT code, 3 runs (128 to 150 atoms): 17 to 34 s each on one H100.", "r²SCAN single point, with a search for lower electronic states, in the DFT code, 2 runs (150 atoms): 36 to 58 s each on one H200.", "PBEsol single point, with a search for lower electronic states, in the DFT code, 3 runs (150 atoms): 384 to 1,381 s each on 16 vCPUs (AMD EPYC, Intel Xeon).", "RPBE single point, with a search for lower electronic states, in the DFT code, 3 runs (150 atoms): 466 to 766 s each on 16 vCPUs (AMD EPYC, Intel Xeon).", "r²SCAN relaxation (150 atoms): 15 s on one H200.", "r²SCAN relaxation, 5 runs (150 to 151 atoms): 416 to 1,023 s each on 16 vCPUs (AMD EPYC, AMD EPYC 9755, Intel Xeon)."]}